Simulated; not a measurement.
{"property": "cleavage with guests", "host": "TiN", "host_structure": "rock-salt", "plane": "(1 0 0)", "guest": "V on Ti sites", "coverage": "2.79 per nm², which is 1 in 4 of the plane's own cells", "series": ["The cleavage of rock-salt TiN on (1 0 0), with guests on Ti sites, 1 in 4 cells", "The cleavage of rock-salt TiN on (1 0 0), with V on Ti sites"], "definition": "The guests lie in an ordered sheet at the cut. The work of separation is the energy to part the crystal at a cut, per unit area, and so is the sum of the two new faces' energies. The rigid one moves the two sides apart with no atom relaxed, and the traction is its slope with the opening. The relaxed work's change for each guest is the guest's energy on the new face less that in the crystal, which is the segregation energy in Rice and Wang's theory of embrittlement. A negative one weakens the crystal. The number of guests is fixed, as in a fast fracture, and every cell is neutral. The relaxed work takes them from their lowest form in the crystal to their lowest on a face, and the rigid one parts the crystal as it has relaxed around them. The rigid values are those of one cut. The cut one layer further along, or one that leaves the guests on the other half, can be weaker. Other defects of the same atoms in the crystal, such as an interstitial guest beside a vacancy, weren't searched, and may be lower. The z axis is the plane's normal, so a slab's upper face is (1 0 0).", "method": "r²SCAN in VASP 6.6.1 (a patched build), on 48 sites that are 12.7 Å thick, in a cell of 5.98 × 5.98 Å, with about 12.5 Å of vacuum once they're apart. The learned potential PET-MAD ranked the plane's cuts, of which r²SCAN's lowest was taken, and searched the clean faces for a reconstruction in this cell. It then relaxed the guest from the faces' outermost Ti sites, and from each sort of Ti site in the crystal, in 22 relaxations. r²SCAN relaxed the lowest forms, and every value and structure here is DFT's. In the crystal the plane's lattice and the cell's lean were held, and its height relaxed on the coarser mesh, so the traction at no opening isn't quite zero. The guest started from 6 and 2 μB, which VASP spreads over all its valence electrons, so that its d shell gets under half. In the guest's relaxations, the host's own atoms were given moments only on a face whose clean form has some. Proposed forms in which a layer peels off were left out, since in a metastable crystal they begin another phase. So were clean faces on which the search's heat or hard shakes had put an atom on another element's site, or sunk one metal below another, which takes diffusion. The slab's middle, with 16 of its atoms, was held as in the crystal. The rest was relaxed on 16 k-points, and the energy is on 49 k-points, with Methfessel–Paxton smearing of 0.2 eV and, where its faces differ, a dipole correction. A relaxation had that only if the slab has a gap and its two vacuum levels differ by over 1 eV. The closed cell has the same points in the plane, and its cut was opened by lengthening its third vector, with fewer points along that as it opens, which can move the curve's tail by up to 3% of the work. All values are from plane waves to 600 eV and the PAW datasets Ti_sv_GW, N_GW_new and V_sv_GW. Stresses were corrected for the basis's Pulay stress. Moments, parallel on each face, were tried on any d elements among the atoms that lose bonds, and then also on any C or N that loses about three or more. A magnetic state is given if it's over 4 meV lower, so where moments are just setting in, a traction can be too high by a few per cent of the peak. PBEsol, RPBE and r²SCAN+rVV10 repeated the key energies, and the traction at r²SCAN's peak, as single points on its structures, strained to their own lattices, but for r²SCAN+rVV10, which is on r²SCAN's. The other functionals had the starting moments of r²SCAN's magnetic states, and tried no others. Bader's charges are from critic2. Neighbours are listed out to 2.58 Å, or to 1.22 times the nearest one's distance if that is more, and gaps are those on the k-mesh. There is no spin–orbit coupling, zero-point motion or temperature.", "known_errors": "Values of this sort haven't been checked against measurements. In a few tests, a finer k-mesh, a thicker slab or single points in a second code, our DFT code, moved a guest's change in the relaxed work by about 0.01 eV, or under 1% of its cell's work. A harder search of 9 random cases moved none by over 0.01 eV. Those forms are included, but a face, or a guest on a site, may have a lower one too. The changes in the rigid work and the traction depend far more on the guest's form, and on how it lies to the cut: with N in AlN, two equally low forms give the first as 0.0 and −1.0 eV. ", "doubts": ["Some of these results are doubtful; see the notes after them."], "change_in_the_relaxed_work_eV_per_guest": {"r2SCAN": 0.14, "PBEsol": 0.15, "RPBE": 0.13, "r2SCAN+rVV10": 0.13}, "agreement_on_that_change": "The methods agree on the sign. They span 0.02 eV, or 15% of their mean size.", "change_in_the_relaxed_work_percent": {"r2SCAN": 2.1, "PBEsol": 2.3, "RPBE": 2.7, "r2SCAN+rVV10": 1.7}, "change_in_the_rigid_work_eV_per_guest": {"r2SCAN": 0.06, "PBEsol": 0.22, "RPBE": 0.11, "r2SCAN+rVV10": 0.07}, "change_in_the_peak_traction_percent": {"r2SCAN": 1.1, "PBEsol": 3.9, "RPBE": 2.5, "r2SCAN+rVV10": 1.0}, "agreement_on_the_traction's_change": "A method is within 1.5 percentage points of zero, so the sign is unsure. The methods span 2.9 percentage points, or 136% of their mean size.", "relaxed_work_of_separation_J_per_m2": {"with_guests": {"r2SCAN": 3.02, "PBEsol": 3.05, "RPBE": 2.1, "r2SCAN+rVV10": 3.64}, "clean": {"r2SCAN": 2.96, "PBEsol": 2.98, "RPBE": 2.04, "r2SCAN+rVV10": 3.58}}, "peak_traction_GPa": {"with_guests": {"r2SCAN": 32.4, "PBEsol": 34.8, "RPBE": 27.6, "r2SCAN+rVV10": 34.3}, "clean": {"r2SCAN": 32.0, "PBEsol": 33.5, "RPBE": 26.9, "r2SCAN+rVV10": 34.0}}, "cut": {"bonds_broken_in_the_cell": "8 Ti–N of 2.12 Å", "outermost_atoms": "4 Ti + 4 N on both faces", "gap_between_its_atomic_planes_ang": 2.12}, "perfect_crystal_r2SCAN": {"space_group": "Fm-3m (225)", "conventional_cell_to_which_the_indices_refer": {"a_ang": 4.231}, "atoms": [{"element": "Ti", "neighbours_ang": "6 N at 2.116", "bader_charge_e": 1.83}, {"element": "N", "neighbours_ang": "6 Ti at 2.116", "bader_charge_e": -1.83}]}, "guest_in_the_crystal_r2SCAN": {"distance_from_the_cut's_middle_ang": 1.06, "neighbours_ang": "6 N at 2.123", "bader_charge_e": 1.57, "moment_muB": 1.48, "expansion_along_the_normal_on_the_coarser_mesh_ang": 0.02, "that_on_the_finer_mesh_estimated_from_its_remaining_stress_ang": -0.01, "starts_on_the_coarser_mesh": [{"start": "one of the search's, from 6 μB on the guest", "ended": "as the one given"}, {"start": "one of the search's, from 2 μB on the guest", "energy_eV": 0.0}], "structure": {"cell_ang": [[5.984, 0.0, 0.0], [0.0, 5.984, 0.0], [0.0, 0.0, 12.715]], "atoms_ang": ["Ti 2.995 2.995 1.052", "N -1.496 1.496 1.051", "Ti 4.488 4.488 3.207", "N 0.000 2.992 3.176", "Ti 5.982 5.982 5.298", "N 1.496 4.488 5.298", "Ti 7.480 7.480 7.414", "N 2.992 5.984 7.419", "Ti 8.979 8.979 9.544", "N 4.488 7.480 9.545", "N 5.988 8.973 11.655", "Ti 2.995 5.981 1.052", "N -1.496 4.488 1.069", "Ti 4.488 7.480 3.160", "N 0.000 5.984 3.176", "Ti 5.982 8.979 5.298", "N 1.496 7.480 5.298", "Ti 7.480 10.472 7.435", "N 2.992 8.976 7.419", "Ti 8.979 11.965 9.544", "N 4.488 10.472 9.527", "Ti 10.472 13.464 11.655", "N 5.988 11.972 11.655", "Ti 5.981 2.995 1.052", "N 1.496 1.496 1.059", "Ti 7.480 4.488 3.160", "N 2.992 2.992 3.176", "Ti 8.979 5.982 5.298", "N 4.488 4.488 5.298", "Ti 10.472 7.480 7.435", "N 5.984 5.984 7.419", "Ti 11.965 8.979 9.544", "N 7.480 7.480 9.537", "Ti 13.464 10.472 11.655", "N 8.973 8.973 11.655", "Ti 5.981 5.981 1.052", "N 1.496 4.488 1.051", "Ti 7.480 7.480 3.182", "N 2.992 5.984 3.176", "Ti 8.979 8.979 5.298", "N 4.488 7.480 5.298", "Ti 10.472 10.472 7.388", "N 5.984 8.976 7.419", "Ti 11.965 11.965 9.544", "N 7.480 10.472 9.545", "Ti 13.464 13.464 11.655", "N 8.973 11.972 11.655", "V 10.472 10.472 11.655"]}}, "guest_on_a_face_r2SCAN": {"face": "upper", "height_over_the_host's_outermost_atom_ang": -0.17, "neighbours_ang": "1 N at 1.997, 4 N at 2.141", "bader_charge_e": 1.56, "moment_muB": 1.52, "work_function_eV": {"upper_face": 2.84, "lower_face": 2.76}, "moment_muB_per_cell": 1.48, "starts_on_the_coarser_mesh": [{"start": "one of the search's, from 6 μB on the guest", "ended": "as the one given"}, {"start": "one of the search's, from 2 μB on the guest", "energy_eV": 0.0}], "structure": {"cell_ang": [[5.984, 0.0, 0.0], [0.0, 5.984, 0.0], [0.0, 0.0, 23.1]], "atoms_ang": ["Ti 2.992 2.991 6.374", "N -1.495 1.496 6.198", "Ti 4.489 4.488 8.399", "N 0.001 2.992 8.357", "Ti 5.985 5.984 10.481", "N 1.497 4.488 10.481", "Ti 7.481 7.480 12.597", "N 2.993 5.984 12.597", "Ti 8.986 8.985 14.700", "N 4.489 7.480 14.727", "N 5.997 8.963 16.861", "Ti 2.992 5.984 6.374", "N -1.495 4.488 6.212", "Ti 4.489 7.480 8.371", "N 0.001 5.984 8.357", "Ti 5.985 8.976 10.481", "N 1.497 7.480 10.481", "Ti 7.481 10.472 12.597", "N 2.993 8.976 12.597", "Ti 8.986 11.958 14.700", "N 4.489 10.472 14.691", "Ti 10.473 13.464 16.704", "N 5.997 11.980 16.861", "Ti 5.985 2.991 6.374", "N 1.497 1.496 6.210", "Ti 7.481 4.488 8.371", "N 2.993 2.992 8.357", "Ti 8.977 5.984 10.481", "N 4.489 4.488 10.481", "Ti 10.473 7.480 12.597", "N 5.985 5.984 12.597", "Ti 11.959 8.985 14.700", "N 7.481 7.480 14.727", "Ti 13.465 10.472 16.704", "N 8.964 8.963 16.861", "Ti 5.985 5.984 6.374", "N 1.497 4.488 6.198", "Ti 7.481 7.480 8.402", "N 2.993 5.984 8.357", "Ti 8.977 8.976 10.481", "N 4.489 7.480 10.481", "Ti 10.473 10.472 12.597", "N 5.985 8.976 12.597", "Ti 11.959 11.958 14.700", "N 7.481 10.472 14.727", "Ti 13.465 13.464 16.709", "N 8.964 11.980 16.861", "V 10.473 10.472 16.688"]}}, "clean_slab_r2SCAN": {"work_function_eV": 2.76, "largest_move_from_the_crystal's_sites_ang": 0.13}, "rigid_opening_with_guests_r2SCAN": {"columns": ["opening_ang", "energy_J_per_m2", "traction_GPa", "largest_moment_muB"], "rows": ["0 | 0.0 | 0.91 | 1.48", "0.25 | 0.484 | 30.1 | 1.6", "0.38 | 0.896 | 32.4 | 1.63", "0.45 | 1.123 | 32.0 | 1.64", "0.65 | 1.727 | 27.6 | 1.66", "0.9 | 2.328 | 19.8 | 1.66", "1.4 | 3.004 | 8.13 | 1.66", "2.2 | 3.379 | 2.49 | 1.66", "apart | 3.669 | – | 1.67"]}, "rigid_opening_clean_r2SCAN": {"columns": ["opening_ang", "energy_J_per_m2", "traction_GPa"], "rows": ["0 | 0.0 | -0.44", "0.25 | 0.461 | 29.4", "0.38 | 0.867 | 32.0", "0.45 | 1.091 | 31.7", "0.65 | 1.693 | 27.5", "0.9 | 2.293 | 19.7", "1.4 | 2.967 | 8.1", "2.2 | 3.341 | 2.48", "apart | 3.642 | –"]}, "notes_on_the_results": {"doubts": ["From either of two starts, a single point for PBEsol's value kept under half the moments of the state that it repeats, so it may be another magnetic state's."]}, "run_times": ["r²SCAN relaxation of the crystal, in VASP (2 atoms): 165 s on 16 vCPUs (AMD EPYC).", "a search of cuts and their faces on the learned potential PET-MAD (12 atoms): 107 s on 16 vCPUs (AMD EPYC).", "r²SCAN relaxation of a slab, in VASP (12 atoms): 545 s on 16 vCPUs (AMD EPYC).", "r²SCAN trial of moments, in VASP (12 atoms): 229 s on 16 vCPUs (AMD EPYC).", "r²SCAN relaxation of a slab, from a shake, in VASP (12 atoms): 554 s on 16 vCPUs (AMD EPYC).", "a search of faces in a wider cell on the learned potential PET-MAD (48 atoms): 321 s on 16 vCPUs (Intel Xeon).", "r²SCAN relaxation of a slab, in VASP, 3 runs (48 atoms): 872 to 4,343 s each on 32 vCPUs (AMD EPYC, Intel Xeon).", "r²SCAN trial of moments, in VASP (48 atoms): 2,913 s on 32 vCPUs (Intel Xeon).", "r²SCAN relaxation of a slab, from a shake, in VASP (48 atoms): 5,704 s on 32 vCPUs (AMD EPYC).", "a search of a guest's sites on the learned potential PET-MAD (48 atoms): 99 s on 16 vCPUs (Intel Xeon).", "r²SCAN single point of the closed cell, in VASP, 3 runs (48 atoms): 550 to 2,620 s each on 32 vCPUs (AMD EPYC, Intel Xeon).", "r²SCAN single point of a slab, in VASP, 4 runs (48 atoms): 1,246 to 7,561 s each on 32 vCPUs (AMD EPYC, Intel Xeon).", "r²SCAN single point of a partly opened cut, in VASP, 14 runs (48 atoms): 1,001 to 3,492 s each on 32 vCPUs (AMD EPYC, Intel Xeon).", "PBEsol relaxation of the crystal, in VASP (2 atoms): 27 s on 16 vCPUs (AMD EPYC).", "PBEsol single point of the closed cell, in VASP, 3 runs (48 atoms): 704 to 2,372 s each on 32 vCPUs (AMD EPYC, Intel Xeon).", "PBEsol single point of a slab, in VASP, 6 runs (48 atoms): 696 to 3,171 s each on 32 vCPUs (AMD EPYC, Intel Xeon).", "PBEsol single point of a partly opened cut, in VASP, 3 runs (48 atoms): 617 to 3,182 s each on 32 vCPUs (AMD EPYC, Intel Xeon).", "RPBE relaxation of the crystal, in VASP (2 atoms): 20 s on 16 vCPUs (AMD EPYC).", "RPBE single point of the closed cell, in VASP, 3 runs (48 atoms): 833 to 2,360 s each on 32 vCPUs (AMD EPYC).", "RPBE single point of a slab, in VASP, 5 runs (48 atoms): 942 to 2,667 s each on 32 vCPUs (AMD EPYC).", "RPBE single point of a partly opened cut, in VASP, 2 runs (48 atoms): 990 to 2,184 s each on 32 vCPUs (AMD EPYC).", "r²SCAN+rVV10 single point of the closed cell, in VASP, 2 runs (48 atoms): 923 to 2,231 s each on 32 vCPUs (AMD EPYC, Intel Xeon).", "r²SCAN+rVV10 single point of a slab, in VASP, 4 runs (48 atoms): 1,050 to 3,165 s each on 32 vCPUs (AMD EPYC).", "r²SCAN+rVV10 single point of a partly opened cut, in VASP, 2 runs (48 atoms): 1,867 to 2,668 s each on 32 vCPUs (AMD EPYC).", "r²SCAN relaxation of the crystal with its guest, in VASP, 2 runs (48 atoms): 3,383 to 4,216 s each on 32 vCPUs (AMD EPYC)."]}